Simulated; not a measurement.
{"formula": "Cs2SrTa6Cl18", "space_group": "R-3", "property": "orbital make-up of the electronic states", "method": {"name": "r²SCAN+rVV10, with Löwdin's projections of the states", "program": "our DFT code", "known_error": "In our tests on 61 crystals, our DFT code and VASP agreed within 0.05 eV on a centre and 1 point on a share nine times in ten, but another choice of orbitals often changes a share by 10 to 60% of itself, and typically moves a centre by 0.1 eV, or by 0.3 for an early metal's d and 0.7 for a metal's p."}, "notes": ["Our DFT code projects the states on free atoms' orbitals, made orthogonal by Löwdin's method, and our own script averages over energy, so counts and shares are approximate.", "A shell's centre is the mean energy of the middle 80% of its filled states, over all its element's atoms, and its marks are the means around their 10% and 90% points. Its count includes its share of the bonds, so a formally empty shell has one too.", "Energies are from the valence-band top, and states are counted down to −17 eV. A shell may have gaps between its marks, so its centre is a mean and needn't be a level. Weight in a distant band can pull a mark far out, and the centre too.", "The shares of the highest filled and the lowest empty state are means over any states that are degenerate with them. Those within 0.3 eV can differ, since a flatter band nearby can outweigh that state.", "The rest of the states lies in shells that aren't named, such as most elements' outer s, or in no orbital, as between the atoms. Most metals' empty p shells aren't projected on, so their neighbours' counts and shares take in part of that weight.", "The empty d shell of Sr is projected on for the shares, and not for the counts.", "The empty d shell of Cs isn't projected on, so the other atoms' shares take in part of that weight.", "The d shell of Sr is wide enough to take in part of the neighbours' states, so its weight in the filled states can be too high.", "These states are calculated without spin–orbit coupling, which would split Cs 5p and Ta 5d.", "The remaining notes are on the crystal's structure and ground state.", "The gap of a halide in r²SCAN+rVV10 is typically 25 to 35% too narrow, by our tests.", "With spin–orbit coupling a gap in r²SCAN+rVV10 is usually too narrow, so it needn't be nearer the real one than the gap without."], "values": {"filled_shells": {"Cs 5p": {"electrons_per_atom": 6.0, "centre_eV": -8.58, "lower_mark_eV": -8.6, "upper_mark_eV": -7.8}, "Ta 5d": {"electrons_per_atom": 3.5, "centre_eV": -3.19, "lower_mark_eV": -6.3, "upper_mark_eV": -0.9}, "Cl 3p": {"electrons_per_atom": 5.4, "centre_eV": -4.54, "lower_mark_eV": -6.3, "upper_mark_eV": -2.8}}, "shares_within_0.3_eV_of_the_valence_band_top_percent": {"Ta 5d": 63, "Cl 3p": 31, "the rest": 6}, "shares_within_0.3_eV_of_the_conduction_band_bottom_percent": {"Ta 5d": 79, "Cl 3p": 16, "the rest": 5}, "shares_of_the_highest_filled_state_percent": {"Ta 5d": 63, "Cl 3p": 32, "the rest": 5}, "shares_of_the_lowest_empty_state_percent": {"Ta 5d": 75, "Cl 3p": 18, "the rest": 7}}, "structure": {"cell": {"a": 9.443, "c": 26.119}, "sites": [["Cs", "6c", 0, 0, 0.2768], ["Sr", "3a", 0, 0, 0], ["Ta", "18f", 0.0345, 0.1908, 0.5448], ["Cl", "18f", 0.0261, 0.2609, 0.9361], ["Cl", "18f", 0.0409, 0.2286, 0.3924], ["Cl", "18f", 0.0626, 0.2528, 0.166]], "relaxed_in": "r²SCAN+rVV10", "starting_structure": "a guess, made by putting other elements into another crystal's structure, and relaxing or resizing it with learned potentials"}, "ground_state": {"method": "r²SCAN+rVV10", "program": "our DFT code", "energy_above_hull_meV_per_atom": 0, "magnetic_order": "none"}, "notes_on_the_results": {"notes": ["The highest energy at which Cs 5p holds most of the states is −8.51 eV, and the next band begins 1.15 eV above that."]}, "run_times": {"this_property": ["Our DFT code, r²SCAN+rVV10 single point with density of states, 2 runs (27 atoms, 4×4×4 k-mesh, 7×7×7 k-mesh for the density of states): 57 to 68 s each on 16 vCPUs (Intel Xeon).", "Of these, the runs added for the analysis of the shells (methods run: r²SCAN+rVV10) used 15 vCPU-minutes.", "Of these, the runs added for the analysis of the band edges (methods run: r²SCAN+rVV10) used 18 vCPU-minutes.", "A calculation may also rest on runs that weren't added for it."]}}